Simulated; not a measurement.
{"series": "On MgCl₂(10-14), one Mg atom takes one CH₃CN after another", "what_changes": "their number", "about": "These values are gathered from the members' own records, and the series may have further members that aren't given here. A pair of members is compared in the methods that have both. The methods disagree on it if two put it in opposite orders, each by more than any stated margin, and it's otherwise too close to tell if one is within that margin. Signs are counted likewise. A percentage is null where the mean size is within the margin. Agreement between methods doesn't show that they're right.", "quantities": [{"quantity": "the energy to take up the last ligand, in eV", "methods_and_checks": ["A model of a step in thermal atomic layer etching. Materials and reagents are varied systematically, so this pair needn't be a known or workable etch. Each value is the energy of its equation's right side less the left, so a large positive one is a very unfavourable step. What isn't in square brackets is a gas. Each gas is the one written molecule, though some would condense or form dimers, as those of Al and Ga do strongly. Plane-wave PAW DFT, with no zero-point terms. Learned potentials proposed the structures, r²SCAN+rVV10 converged them, and any other method is a single point on those. RPBE has no dispersion term, so can put a state that dispersion binds, as it does a large adsorbed molecule, far too high. This sort of step hasn't been checked against measurements on surfaces. With two or more ligands on the atom, one search alone can miss a far lower form. "], "members": [{"member": "1", "note": "[surface] + CH₃CN → [Mg with 1 CH₃CN].", "r²SCAN+rVV10": -0.92, "HSE06-D3(BJ)": -0.9, "rev-vdW-DF2": -0.84, "RPBE": -0.47, "ωB97M-V": -0.91}, {"member": "2", "note": "[Mg with 1 CH₃CN] + CH₃CN → [Mg with 2 CH₃CN]. With 2 CH₃CN, 1 of the surface's own Cl has gone to a new site, and that state's energy includes this, on which the methods can differ much.", "r²SCAN+rVV10": -0.64, "HSE06-D3(BJ)": -0.6, "rev-vdW-DF2": -0.51, "RPBE": 0.1, "ωB97M-V": -0.65}], "agreement": {"margin": 0.03, "all methods but RPBE": {"on_each_member's_sign": {"agree": 2, "disagree": 0}, "on_each_pair's_order": {"agree": 1, "disagree": 0}}, "all methods": {"on_each_member's_sign": {"agree": 1, "disagree": 1}, "on_each_pair's_order": {"agree": 1, "disagree": 0}}, "HSE06-D3(BJ) against r²SCAN+rVV10": {"on_each_member's_sign": {"agree": 2, "disagree": 0}, "on_each_pair's_order": {"agree": 1, "disagree": 0}, "mean_difference": 0.03, "mean_absolute_difference_as_percent_of_the_mean_size": 3.8, "mean_absolute_difference_in_changes_between_members_as_percent_of_their_mean_size": 7.1}, "rev-vdW-DF2 against r²SCAN+rVV10": {"on_each_member's_sign": {"agree": 2, "disagree": 0}, "on_each_pair's_order": {"agree": 1, "disagree": 0}, "mean_difference": 0.105, "mean_absolute_difference_as_percent_of_the_mean_size": 13.5, "mean_absolute_difference_in_changes_between_members_as_percent_of_their_mean_size": 17.9}, "ωB97M-V against r²SCAN+rVV10": {"on_each_member's_sign": {"agree": 2, "disagree": 0}, "on_each_pair's_order": {"agree": 1, "disagree": 0}, "mean_difference": 0.0, "mean_absolute_difference_as_percent_of_the_mean_size": 1.3, "mean_absolute_difference_in_changes_between_members_as_percent_of_their_mean_size": 7.1}, "RPBE against r²SCAN+rVV10": {"on_each_member's_sign": {"agree": 1, "disagree": 1}, "on_each_pair's_order": {"agree": 1, "disagree": 0}, "mean_difference": 0.595, "mean_absolute_difference_as_percent_of_the_mean_size": 76.3, "mean_absolute_difference_in_changes_between_members_as_percent_of_their_mean_size": 103.6}}}, {"quantity": "the energy for the atom to leave with its ligands, in eV", "methods_and_checks": ["A model of a step in thermal atomic layer etching. Materials and reagents are varied systematically, so this pair needn't be a known or workable etch. Each value is the energy of its equation's right side less the left, so a large positive one is a very unfavourable step. What isn't in square brackets is a gas. Each gas is the one written molecule, though some would condense or form dimers, as those of Al and Ga do strongly. Plane-wave PAW DFT, with no zero-point terms. Learned potentials proposed the structures, r²SCAN+rVV10 converged them, and any other method is a single point on those. RPBE has no dispersion term, so can put a state that dispersion binds, as it does a large adsorbed molecule, far too high. This sort of step hasn't been checked against measurements on surfaces. With two or more ligands on the atom, one search alone can miss a far lower form. "], "members": [{"member": "1", "note": "[Mg with 1 CH₃CN] → [vacancy] + MgCl₂(CH₃CN).", "r²SCAN+rVV10": 3.16, "HSE06-D3(BJ)": 3.27, "rev-vdW-DF2": 2.88, "RPBE": 1.57, "ωB97M-V": 3.22}, {"member": "2", "note": "[Mg with 2 CH₃CN] → [vacancy] + MgCl₂(CH₃CN)₂. With 2 CH₃CN, 1 of the surface's own Cl has gone to a new site, and that state's energy includes this, on which the methods can differ much.", "r²SCAN+rVV10": 2.96, "HSE06-D3(BJ)": 3.06, "rev-vdW-DF2": 2.64, "RPBE": 0.89, "ωB97M-V": 3.08}], "agreement": {"margin": 0.03, "all methods but RPBE": {"on_each_member's_sign": {"agree": 2, "disagree": 0}, "on_each_pair's_order": {"agree": 1, "disagree": 0}}, "all methods": {"on_each_member's_sign": {"agree": 2, "disagree": 0}, "on_each_pair's_order": {"agree": 1, "disagree": 0}}, "HSE06-D3(BJ) against r²SCAN+rVV10": {"on_each_member's_sign": {"agree": 2, "disagree": 0}, "on_each_pair's_order": {"agree": 1, "disagree": 0}, "mean_difference": 0.105, "mean_absolute_difference_as_percent_of_the_mean_size": 3.4, "mean_absolute_difference_in_changes_between_members_as_percent_of_their_mean_size": 5.0}, "rev-vdW-DF2 against r²SCAN+rVV10": {"on_each_member's_sign": {"agree": 2, "disagree": 0}, "on_each_pair's_order": {"agree": 1, "disagree": 0}, "mean_difference": -0.3, "mean_absolute_difference_as_percent_of_the_mean_size": 9.8, "mean_absolute_difference_in_changes_between_members_as_percent_of_their_mean_size": 20.0}, "ωB97M-V against r²SCAN+rVV10": {"on_each_member's_sign": {"agree": 2, "disagree": 0}, "on_each_pair's_order": {"agree": 1, "disagree": 0}, "mean_difference": 0.09, "mean_absolute_difference_as_percent_of_the_mean_size": 2.9, "mean_absolute_difference_in_changes_between_members_as_percent_of_their_mean_size": 30.0}, "RPBE against r²SCAN+rVV10": {"on_each_member's_sign": {"agree": 2, "disagree": 0}, "on_each_pair's_order": {"agree": 1, "disagree": 0}, "mean_difference": -1.83, "mean_absolute_difference_as_percent_of_the_mean_size": 59.8, "mean_absolute_difference_in_changes_between_members_as_percent_of_their_mean_size": 240.0}}}, {"quantity": "the energy of the whole removal from this site, in eV", "methods_and_checks": ["A model of a step in thermal atomic layer etching. Materials and reagents are varied systematically, so this pair needn't be a known or workable etch. Each value is the energy of its equation's right side less the left, so a large positive one is a very unfavourable step. What isn't in square brackets is a gas. Each gas is the one written molecule, though some would condense or form dimers, as those of Al and Ga do strongly. Plane-wave PAW DFT, with no zero-point terms. Learned potentials proposed the structures, r²SCAN+rVV10 converged them, and any other method is a single point on those. RPBE has no dispersion term, so can put a state that dispersion binds, as it does a large adsorbed molecule, far too high. This sort of step hasn't been checked against measurements on surfaces. With two or more ligands on the atom, one search alone can miss a far lower form. "], "members": [{"member": "1", "note": "[surface] + CH₃CN → [vacancy] + MgCl₂(CH₃CN).", "r²SCAN+rVV10": 2.24, "HSE06-D3(BJ)": 2.38, "rev-vdW-DF2": 2.04, "RPBE": 1.1, "ωB97M-V": 2.31}, {"member": "2", "note": "[surface] + 2 CH₃CN → [vacancy] + MgCl₂(CH₃CN)₂.", "r²SCAN+rVV10": 1.4, "HSE06-D3(BJ)": 1.57, "rev-vdW-DF2": 1.28, "RPBE": 0.53, "ωB97M-V": 1.52}], "agreement": {"margin": 0.03, "all methods but RPBE": {"on_each_member's_sign": {"agree": 2, "disagree": 0}, "on_each_pair's_order": {"agree": 1, "disagree": 0}}, "all methods": {"on_each_member's_sign": {"agree": 2, "disagree": 0}, "on_each_pair's_order": {"agree": 1, "disagree": 0}}, "HSE06-D3(BJ) against r²SCAN+rVV10": {"on_each_member's_sign": {"agree": 2, "disagree": 0}, "on_each_pair's_order": {"agree": 1, "disagree": 0}, "mean_difference": 0.155, "mean_absolute_difference_as_percent_of_the_mean_size": 8.5, "mean_absolute_difference_in_changes_between_members_as_percent_of_their_mean_size": 3.6}, "rev-vdW-DF2 against r²SCAN+rVV10": {"on_each_member's_sign": {"agree": 2, "disagree": 0}, "on_each_pair's_order": {"agree": 1, "disagree": 0}, "mean_difference": -0.16, "mean_absolute_difference_as_percent_of_the_mean_size": 8.8, "mean_absolute_difference_in_changes_between_members_as_percent_of_their_mean_size": 9.5}, "ωB97M-V against r²SCAN+rVV10": {"on_each_member's_sign": {"agree": 2, "disagree": 0}, "on_each_pair's_order": {"agree": 1, "disagree": 0}, "mean_difference": 0.095, "mean_absolute_difference_as_percent_of_the_mean_size": 5.2, "mean_absolute_difference_in_changes_between_members_as_percent_of_their_mean_size": 6.0}, "RPBE against r²SCAN+rVV10": {"on_each_member's_sign": {"agree": 2, "disagree": 0}, "on_each_pair's_order": {"agree": 1, "disagree": 0}, "mean_difference": -1.0, "mean_absolute_difference_as_percent_of_the_mean_size": 55.2, "mean_absolute_difference_in_changes_between_members_as_percent_of_their_mean_size": 32.1}}}, {"quantity": "the energy of the whole removal from the bulk crystal, in eV", "methods_and_checks": ["A model of a step in thermal atomic layer etching. Materials and reagents are varied systematically, so this pair needn't be a known or workable etch. Each value is the energy of its equation's right side less the left, so a large positive one is a very unfavourable step. What isn't in square brackets is a gas. Each gas is the one written molecule, though some would condense or form dimers, as those of Al and Ga do strongly. Plane-wave PAW DFT, with no zero-point terms. Learned potentials proposed the structures, r²SCAN+rVV10 converged them, and any other method is a single point on those. RPBE has no dispersion term, so can put a state that dispersion binds, as it does a large adsorbed molecule, far too high. This sort of step hasn't been checked against measurements on surfaces. With two or more ligands on the atom, one search alone can miss a far lower form. "], "members": [{"member": "1", "note": "[Mg's share of the crystal] + CH₃CN → MgCl₂(CH₃CN).", "r²SCAN+rVV10": 1.57, "HSE06-D3(BJ)": 1.68, "rev-vdW-DF2": 1.38, "RPBE": 0.65, "ωB97M-V": 1.62}, {"member": "2", "note": "[Mg's share of the crystal] + 2 CH₃CN → MgCl₂(CH₃CN)₂.", "r²SCAN+rVV10": 0.72, "HSE06-D3(BJ)": 0.87, "rev-vdW-DF2": 0.63, "RPBE": 0.07, "ωB97M-V": 0.83}], "agreement": {"margin": 0.03, "all methods but RPBE": {"on_each_member's_sign": {"agree": 2, "disagree": 0}, "on_each_pair's_order": {"agree": 1, "disagree": 0}}, "all methods": {"on_each_member's_sign": {"agree": 2, "disagree": 0}, "on_each_pair's_order": {"agree": 1, "disagree": 0}}, "HSE06-D3(BJ) against r²SCAN+rVV10": {"on_each_member's_sign": {"agree": 2, "disagree": 0}, "on_each_pair's_order": {"agree": 1, "disagree": 0}, "mean_difference": 0.13, "mean_absolute_difference_as_percent_of_the_mean_size": 11.4, "mean_absolute_difference_in_changes_between_members_as_percent_of_their_mean_size": 4.7}, "rev-vdW-DF2 against r²SCAN+rVV10": {"on_each_member's_sign": {"agree": 2, "disagree": 0}, "on_each_pair's_order": {"agree": 1, "disagree": 0}, "mean_difference": -0.14, "mean_absolute_difference_as_percent_of_the_mean_size": 12.2, "mean_absolute_difference_in_changes_between_members_as_percent_of_their_mean_size": 11.8}, "ωB97M-V against r²SCAN+rVV10": {"on_each_member's_sign": {"agree": 2, "disagree": 0}, "on_each_pair's_order": {"agree": 1, "disagree": 0}, "mean_difference": 0.08, "mean_absolute_difference_as_percent_of_the_mean_size": 7.0, "mean_absolute_difference_in_changes_between_members_as_percent_of_their_mean_size": 7.1}, "RPBE against r²SCAN+rVV10": {"on_each_member's_sign": {"agree": 2, "disagree": 0}, "on_each_pair's_order": {"agree": 1, "disagree": 0}, "mean_difference": -0.785, "mean_absolute_difference_as_percent_of_the_mean_size": 68.6, "mean_absolute_difference_in_changes_between_members_as_percent_of_their_mean_size": 31.8}}}]}